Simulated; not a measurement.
{"series": "Substitutes for Ru, and its vacancy, at the prismatic ⟨a⟩ edge dislocation in Ru", "what_changes": "the defect", "about": "These values are gathered from the members' own records, and the series may have further members that aren't given here. A pair of members is compared in the methods that have both. The methods disagree on it if two put it in opposite orders, each by more than any stated margin, and it's otherwise too close to tell if one is within that margin. Signs are counted likewise. A percentage is null where the mean size is within the margin. Agreement between methods doesn't show that they're right.", "quantities": [{"quantity": "the binding energy at the best place found, in eV (positive for attraction)", "methods_and_checks": ["Plane-wave PAW DFT, on periodic arrays of dislocations 1 to 4 nm apart. PBEsol relaxed the structures, or RPBE those of Fe, Co and Ni, and the other methods are single points. This kind of calculation narrowly missed its check against measurements. r²SCAN gave 9 of 13 bindings within a factor of 1.5 (median error 18%), while H in Al, N in Fe, O in Ta and Ag in Al were 36 to 70% too weak. Differences between like cases had 13 of 16 signs right, but a median error of 53%, where 50% was allowed. That covers only the hosts Al, Fe, Ni, Cu, Ag, Ta and W."], "members": [{"member": "vacancy"}, {"member": "Mg"}, {"member": "Al"}, {"member": "Si"}, {"member": "P"}, {"member": "S"}, {"member": "Ar"}, {"member": "Sc"}, {"member": "Ti"}, {"member": "V"}, {"member": "Cr"}, {"member": "Mn"}, {"member": "Co", "PBEsol": 0.6, "r²SCAN": 0.6}, {"member": "Ni", "PBEsol": 0.7, "RPBE": 0.6}, {"member": "Cu"}, {"member": "Zn"}, {"member": "Ga"}, {"member": "Ge"}, {"member": "Y"}, {"member": "Zr"}, {"member": "Nb"}, {"member": "Mo"}, {"member": "Rh", "RPBE": 0.3}, {"member": "Pd", "r²SCAN": 0.9}, {"member": "Ag"}, {"member": "In", "RPBE": 2.0}, {"member": "Sn"}, {"member": "Sb"}, {"member": "Hf"}, {"member": "Ta"}, {"member": "W"}, {"member": "Re", "r²SCAN": 0.18, "RPBE": 0.14}, {"member": "Os", "PBEsol": 0.05, "r²SCAN": 0.04, "RPBE": 0.02}, {"member": "Ir", "PBEsol": 0.05, "r²SCAN": 0.06, "RPBE": 0.05}, {"member": "Pt"}]}]}